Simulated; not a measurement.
{"title": "Ordered monolayers of R–OH (R = phenyl) on bare rutile GeO₂(110)", "method": "Plane-wave PAW DFT in VASP 6.6.1, at 0 K with no vibrations. rev-vdW-DF2 relaxed the structures, and r²SCAN+rVV10, optB88-vdW and BEEF-vdW are single points on those. The three vdW-DFs use VASP's recommended PAW datasets at 500 eV, and r²SCAN+rVV10 harder ones at 600 eV. The single points have real-space projectors, a dipole correction and on a metal a finer mesh of k-points than the relaxations. Smearing is Gaussian, of 0.15 eV on a metal and otherwise 0.03, and energies are extrapolated to none. At each density, rigid molecules with extended chains were packed from random starts, the learned potential PET-MAD-S with D3 relaxed and varied the best of those, and DFT relaxed the lowest few. The free molecule is the lowest of up to four conformers, with its chain extended. A second search on the potential began from the lowest arrangements of the heads and their protons that it had found with ethyl tails.", "known_errors": "This kind of calculation missed our marks against measured monolayers, each of which was compared at its measured density, or else at the one with the lowest energy per molecule. For 33 layers the change of work function was off by 0.5 to 0.6 eV (69 to 87%, by the functional), mostly too negative, which is about as poor as guessing one value. Only 8 of those were measured from a clean face, and there rev-vdW-DF2 was off by 0.4 eV (56%). The tilts of 22 were off by 23° (109%), mostly too large. The thicknesses of 13 were off by 18%, and the densities of 18 by 19%, both mostly too small. The energies are unchecked. A second, harder search of 55 random layers found a packing over 0.1 eV lower for 3 of them, by up to 0.3 eV (16%). It moved their changes of work function, which depend strongly on the packing, by about 0.14 eV (12%) on average, and by up to 1.6 eV. Finer k-points moved 16 layers' energies by at most 0.02 eV (0.3% on average). The layer is a perfect crystal with at most three molecules in its cell, on a flat face. So small a cell can space the heads unevenly, which overstates a layer's crowding. A real layer has disordered chains, domains and pinholes, and may rebuild the face, as thiolates do on Cu, Ag and Au by binding adatoms. The search started from the stated form of the head, with acidic protons free to move, so another form may be lower. No barrier to forming the layer, or to its falling apart, was calculated. The energies leave out the entropy that a gas loses on binding, and any solvent, so they don't by themselves say which density forms. ", "face": {"name": "bare rutile GeO₂(110)", "made": "The slab was cut from the bulk crystal, with 4 trilayers, of which the lowest 2 are held. Its back is bare and relaxed. It keeps the lattice constants of r²SCAN+rVV10, and was relaxed again in each layer's own cell.", "caveat": "Binding on this face changes with the number of layers. On the bare slab, split water is bound about 0.1 eV (7%) more weakly than with five or six."}, "molecule": {"formula": "C₆H₆O", "smiles": "Oc1ccccc1", "R": "phenyl"}, "equation": "R–OH → RO* + H*", "notation": "* marks what is on the face, and a negative energy is downhill from the clean face and the gas. The H* is on one of the face's anions. A tilt is from the face's normal, and the thickness runs from the clean face's highest atom to each molecule's highest, both other than H, and is averaged over the cell's molecules. The change of work function is that of the vacuum level over the face, against that under the slab. It leaves out band bending.", "layers": [{"molecules_per_nm²": 4.2, "area_per_molecule_Å²": 23.8, "molecules_in_the_cell": 3, "k_points": "2×3", "energy_of_the_equation_per_molecule_eV": {"rev-vdW-DF2": -1.45, "r²SCAN+rVV10": -1.63, "optB88-vdW": -1.64, "BEEF-vdW": -0.93}, "energy_per_area_in_rev-vdW-DF2_eV_per_nm²": -6.1, "change_of_work_function_eV": {"rev-vdW-DF2": -1.6, "r²SCAN+rVV10": -1.61, "optB88-vdW": -1.6, "BEEF-vdW": -1.54}, "tilt_of_each_tail_degrees": [35, 17, 23], "thickness_Å": 4.3, "each_molecule's_bonds_to_the_face_Å": ["O–Ge 1.90", "O–Ge 1.92", "O–Ge 2.15"], "packings_relaxed_with_the_potential": 439, "DFT's_other_packings_above_it_eV_per_molecule": [0.02, 0.05], "notes_on_the_results": {"doubts": ["Protons moved as it relaxed. In each cell the molecules have given 2 to the face, where by the equation they give 3. The values are of the relaxed structure."]}}, {"molecules_per_nm²": 3.74, "area_per_molecule_Å²": 26.8, "molecules_in_the_cell": 2, "k_points": "2×3", "energy_of_the_equation_per_molecule_eV": {"rev-vdW-DF2": -1.49, "r²SCAN+rVV10": -1.7, "optB88-vdW": -1.68, "BEEF-vdW": -0.98}, "energy_per_area_in_rev-vdW-DF2_eV_per_nm²": -5.6, "change_of_work_function_eV": {"rev-vdW-DF2": -1.35, "r²SCAN+rVV10": -1.35, "optB88-vdW": -1.35, "BEEF-vdW": -1.28}, "tilt_of_each_tail_degrees": [40, 21], "thickness_Å": 4.1, "each_molecule's_bonds_to_the_face_Å": ["O–Ge 1.90", "O–Ge 1.93"], "packings_relaxed_with_the_potential": 353, "DFT's_other_packings_above_it_eV_per_molecule": [0.02, 0.23]}, {"molecules_per_nm²": 2.8, "area_per_molecule_Å²": 35.7, "molecules_in_the_cell": 1, "k_points": "3×3", "energy_of_the_equation_per_molecule_eV": {"rev-vdW-DF2": -1.73, "r²SCAN+rVV10": -1.98, "optB88-vdW": -1.92, "BEEF-vdW": -1.25}, "energy_per_area_in_rev-vdW-DF2_eV_per_nm²": -4.8, "change_of_work_function_eV": {"rev-vdW-DF2": -1.16, "r²SCAN+rVV10": -1.16, "optB88-vdW": -1.17, "BEEF-vdW": -1.11}, "tilt_of_each_tail_degrees": [49], "thickness_Å": 3.4, "each_molecule's_bonds_to_the_face_Å": ["O–Ge 1.88"], "packings_relaxed_with_the_potential": 166, "DFT's_other_packings_above_it_eV_per_molecule": [0.09, 0.15]}], "between_the_densities": {"molecules_per_nm²_with_the_lowest_energy_per_molecule": {"rev-vdW-DF2": 2.8, "r²SCAN+rVV10": 2.8, "optB88-vdW": 2.8, "BEEF-vdW": 2.8}, "one_density_is_within_0.05_eV_of_the_lowest_in_every_method": true, "energy_of_each_added_molecule_eV": {"from 2.80 to 3.74 per nm²": {"rev-vdW-DF2": -0.8, "r²SCAN+rVV10": -0.9, "optB88-vdW": -1.0, "BEEF-vdW": -0.2}, "from 3.74 to 4.20 per nm²": {"rev-vdW-DF2": -1.1, "r²SCAN+rVV10": -1.1, "optB88-vdW": -1.3, "BEEF-vdW": -0.5}}, "note": "An added molecule's energy is a small difference between two layers, which magnifies their errors several times."}, "structure_of_one_layer": {"molecules_per_nm²": 4.2, "cell_Å": [[-10.619, 0.0, 0.0], [1.318, -6.722, 0.0], [0.0, 0.0, 36.0]], "atoms_Å": ["O -8.80 -2.52 1.00 held", "Ge -6.98 -5.04 2.46 held", "Ge -7.64 -1.68 2.07 held", "O -6.49 -3.26 2.16 held", "O -8.78 -0.10 2.16 held", "O -8.80 -2.52 3.44 held", "O -6.98 -5.04 4.26 held", "Ge -8.80 -2.52 5.28 held", "Ge -5.82 -4.20 5.51 held", "O -8.35 -0.69 5.39 held", "O -6.92 -2.67 5.39 held", "O -6.98 -5.04 6.68 held", "O -8.84 -2.50 7.30", "Ge -7.00 -5.01 8.62", "Ge -7.67 -1.68 8.48", "O -6.53 -3.20 8.50", "O -8.77 -0.12 8.62", "O -8.77 -2.54 9.79", "O -7.09 -4.88 10.49", "Ge -8.85 -2.43 11.79", "Ge -5.91 -4.15 11.80", "O -8.35 -0.60 11.59", "O -6.96 -2.52 11.91", "O -7.00 -5.01 12.96", "O -6.47 -0.84 1.00 held", "Ge -4.65 -3.36 2.46 held", "Ge -5.31 0.00 2.07 held", "O -4.17 -1.58 2.16 held", "O -5.14 -5.14 2.16 held", "O -6.47 -0.84 3.44 held", "O -4.65 -3.36 4.26 held", "Ge -6.47 -0.84 5.28 held", "Ge -3.49 -2.52 5.51 held", "O -4.71 -5.73 5.39 held", "O -4.60 -0.99 5.39 held", "O -4.65 -3.36 6.68 held", "O -6.50 -0.80 7.28", "Ge -4.67 -3.33 8.64", "Ge -5.30 0.03 8.48", "O -4.21 -1.53 8.51", "O -5.12 -5.16 8.62", "O -6.44 -0.88 9.69", "O -4.76 -3.24 10.55", "Ge -6.52 -0.77 11.47", "Ge -3.53 -2.45 11.78", "O -4.78 -5.70 11.59", "O -4.71 -0.92 11.93", "O -4.65 -3.39 13.03", "O -2.83 -5.88 1.00 held", "Ge -2.33 -1.68 2.46 held", "Ge -1.67 -5.04 2.07 held", "O -0.52 -6.63 2.16 held", "O -2.81 -3.46 2.16 held", "O -2.83 -5.88 3.44 held", "O -2.33 -1.68 4.26 held", "Ge -2.83 -5.88 5.28 held", "Ge -1.16 -0.84 5.51 held", "O -2.38 -4.05 5.39 held", "O -0.95 -6.03 5.39 held", "O -2.33 -1.68 6.68 held", "O -2.84 -5.84 7.30", "Ge -2.35 -1.65 8.63", "Ge -1.69 -5.03 8.55", "O -0.56 -6.56 8.53", "O -2.80 -3.48 8.64", "O -2.82 -5.92 9.80", "O -2.44 -1.54 10.51", "Ge -2.90 -5.82 11.82", "Ge -1.24 -0.79 11.78", "O -2.43 -4.01 11.60", "O -1.01 -5.94 11.97", "O -2.33 -1.71 12.96", "O -0.51 -4.20 1.00 held", "Ge -0.00 -0.00 2.46 held", "Ge 0.66 -3.36 2.07 held", "O -8.82 -4.95 2.16 held", "O -0.49 -1.78 2.16 held", "O -0.51 -4.20 3.44 held", "O -0.00 -0.00 4.26 held", "Ge -0.51 -4.20 5.28 held", "Ge -8.14 -5.88 5.51 held", "O -0.06 -2.37 5.39 held", "O -9.25 -4.35 5.39 held", "O -0.00 -0.00 6.68 held", "O -0.54 -4.16 7.33", "Ge -0.02 0.03 8.65", "Ge 0.64 -3.34 8.55", "O -8.87 -4.89 8.52", "O -0.47 -1.80 8.64", "O -0.49 -4.23 9.79", "O -0.10 0.14 10.56", "Ge -0.56 -4.12 11.68", "Ge -8.17 -5.77 11.80", "O -0.10 -2.31 11.60", "O -9.34 -4.26 11.94", "O 1.34 -6.77 13.02", "O -7.82 -8.75 13.63", "C -6.90 -8.51 14.65", "C -6.88 -7.25 15.26", "C -6.10 -7.05 16.40", "C -5.33 -8.10 16.92", "C -5.33 -9.33 16.28", "C -6.11 -9.55 15.14", "H -7.48 -6.43 14.87", "H -6.10 -6.07 16.89", "H -4.73 -7.93 17.82", "H -4.72 -10.15 16.67", "H -6.13 -10.52 14.65", "O -3.36 -5.45 13.65", "C -2.98 -5.74 14.94", "C -2.45 -6.97 15.31", "C -2.11 -7.20 16.64", "C -2.32 -6.22 17.61", "C -2.88 -5.00 17.24", "C -3.21 -4.75 15.91", "H -2.29 -7.74 14.55", "H -1.69 -8.17 16.93", "H -2.04 -6.41 18.65", "H -3.05 -4.22 17.98", "H -3.64 -3.79 15.61", "O -0.96 -3.73 13.75", "C -0.34 -3.73 15.01", "C 0.34 -4.86 15.43", "C 0.89 -4.87 16.72", "C 0.76 -3.77 17.56", "C 0.07 -2.64 17.11", "C -0.48 -2.61 15.83", "H 0.43 -5.73 14.77", "H 1.43 -5.76 17.06", "H 1.20 -3.78 18.56", "H -0.03 -1.76 17.75", "H -1.01 -1.73 15.47", "H -4.12 -4.20 13.45", "H 1.92 -7.56 13.42", "H -1.52 -2.88 13.61"]}, "run_times": ["rev-vdW-DF2 relaxation of a molecule in VASP, with the learned potential PET-MAD-S choosing the steps (13 atoms): 161 s on 32 vCPUs (AMD EPYC).", "single points of a molecule in VASP, in rev-vdW-DF2, optB88-vdW, BEEF-vdW (13 atoms): 359 s on 32 vCPUs (AMD EPYC).", "single points of a molecule in VASP, in r²SCAN+rVV10 (13 atoms): 249 s on 32 vCPUs (AMD EPYC).", "search over packings with the learned potential PET-MAD-S and D3, 12 runs (90 to 135 atoms): 327 to 1,844 s each on 32 vCPUs (AMD EPYC, Intel Xeon).", "rev-vdW-DF2 relaxation in VASP, with the learned potential PET-MAD-S choosing the steps, 16 runs (61 to 135 atoms): 367 to 2,395 s each on 32 vCPUs (AMD EPYC, Intel Xeon).", "single points in VASP, in rev-vdW-DF2, optB88-vdW, BEEF-vdW, 5 runs (61 to 135 atoms): 525 to 2,227 s each on 32 vCPUs (AMD EPYC, Intel Xeon).", "single points in VASP, in r²SCAN+rVV10, 6 runs (48 to 135 atoms): 586 to 1,377 s each on 32 vCPUs (AMD EPYC, Intel Xeon).", "single points in VASP, in rev-vdW-DF2, with spin, 3 runs (61 to 135 atoms): 381 to 1,857 s each on 32 vCPUs (AMD EPYC, Intel Xeon).", "search over packings with the learned potential PET-MAD-S and D3, 6 runs (57 to 61 atoms): 193 to 243 s each on 16 vCPUs (AMD EPYC, Intel Xeon).", "rev-vdW-DF2 relaxation in VASP, with the learned potential PET-MAD-S choosing the steps, 3 runs (48 atoms): 387 to 657 s each on 16 vCPUs (AMD EPYC).", "single points in VASP, in rev-vdW-DF2, optB88-vdW, BEEF-vdW (48 atoms): 1,382 s on 16 vCPUs (AMD EPYC)."]}